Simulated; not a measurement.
{"material": "Fm-3m LaP(100) on P3₁21 Te(10-10)", "family": "junctions of semiconductors and insulators", "design": {"substrate": "Te", "film": "LaP", "fit": 1}, "method": "One abrupt interface between two stoichiometric slabs in vacuum, at 0 K, with the film strained to the substrate. Indices are on the axes of each space group's standard setting. Each crystal was relaxed beforehand in r²SCAN+rVV10 in VASP. The learned potential PET-MAD ranked its faces and endings, and with D3 chose the arrangement, and but for magnetic metals and some other magnets set the film's thinning and inner displacements and each slab's far face, which DFT holds as they are. r²SCAN+rVV10 in our DFT code (PAW, 480 eV, dipole correction) relaxed up to 6 Å on each side of the interface, and the same atoms of each slab alone, for up to three pairs of endings. The values are those of the pair with the highest work of separation less the cost of its two cuts, which is the potential's less what the bare slabs gain in DFT. Band edges are those of the unstrained bulk crystals in HSE06, plus any spin–orbit shift from r²SCAN in VASP, lined up by the atoms' potentials in each slab's middle, and followed to the interface along any field there.", "check_against_measurements": {"summary": "The valence offsets were compared with published measurements on 103 pairs, whatever face was measured, and the conduction offsets on 40, many of them derived from measured gaps. They were 0.91 and 0.93 eV off (root mean square). Half of the valence offsets were within 0.38 eV, but 19 missed by over 1 eV, and the worst by 3.9 eV. Sorted afterwards, those with a face that is said to be made neutral by a partly filled plane, or with a warning of a field, did no better than predicting no change, and those with a gap of over 6 eV were about 1.2 eV off. The work and the dipole are unchecked. About a fifth of the library was added after this comparison: most of its magnets, ordered alloys and semimetals, every crystal of over 24 atoms, and those with Pr, Nd or a noble gas.", "properties": {"valence offset": {"bar": "missed, with a mean error in a change of 0.92 eV, against a bar of 0.35 and 1.76 for predicting no change", "least_change_taken_as_resolved": "0.95 eV"}, "conduction offset": {"bar": "missed, with a mean error in a change of 0.70 eV, against a bar of 0.35 and 1.42 for predicting no change", "least_change_taken_as_resolved": "0.95 eV"}}}, "known_limit": "Our DFT code often warns that a k-mesh, which is shifted off Γ, lacks the crystal's symmetry. For 107 bulk crystals with that warning, the HSE06 gaps were within 0.1 eV of VASP's. Its effect on the slabs is untested.", "warnings": ["Nothing tests how far the two crystals would react in time, or whether this interface could be grown. Other faces, endings or oxygen contents can give very different values."], "caution": "Some of these results are doubtful; see the notes after them.", "substrate": {"formula": "Te", "space_group": "P3_121", "lattice_lengths_A": [4.467, 4.467, 5.95], "face": "(10-10)", "cells_in_the_ending": 1, "outer_planes_before_relaxing": "Te, Te at 1.0 Å, Te at 2.1 Å", "hse06_gap_eV": 0.41, "r2scan_rvv10_gap_without_spin_orbit_coupling_eV": 0.34, "spin_orbit_coupling_included": true, "bare_ionisation_energy_eV": 4.7, "bare_electron_affinity_eV": 4.29}, "film": {"formula": "LaP", "space_group": "Fm-3m", "lattice_lengths_A": [6.05, 6.05, 6.05], "face": "(100)", "cells_in_the_ending": 1, "outer_planes_before_relaxing": "LaP, LaP at 3.0 Å", "on_the_relaxed_bare_face": "each element's outermost atom lies at a depth of 0.0 Å for P and 0.0 Å for La", "note": "The lattice lengths are the unstrained crystal's, and the bare levels the strained film's.", "hse06_gap_eV": 0.07, "r2scan_rvv10_gap_without_spin_orbit_coupling_eV": 0.05, "spin_orbit_coupling_included": true, "bare_ionisation_energy_eV": 3.84, "bare_electron_affinity_eV": 3.76}, "fit": "6 cells of LaP(100) on 4 of Te(10-10), with [001] along [0001], in 106.3 Å² and 168 atoms; the film is strained by −1.6% and −1.6% in the plane and +0.7% along its normal", "values": {"valence_offset_eV": -0.02, "conduction_offset_eV": -0.35, "work_of_separation_J_per_m2": 0.56, "shortest_distance_across_A": 2.44, "interface_dipole_eV": -0.88, "alignment": "between types I and II, as the two valence edges are nearly level"}, "standard_errors": {}, "definitions": {"valence_offset_eV": "The film's valence edge less the substrate's.", "conduction_offset_eV": "The film's conduction edge less the substrate's.", "work_of_separation_J_per_m2": "The energy to part the interface into two relaxed slabs, with the film still strained.", "shortest_distance_across_A": "The shortest distance between an atom of the substrate and one of the film.", "interface_dipole_eV": "How far joining raises the film's levels against the substrate's, from where a common vacuum level puts them."}, "search": ["the learned potential PET-MAD, with D3's dispersion, relaxed 32 placings, and has a work of separation of 0.70 J/m² for this one", "Te ends, before relaxing and in one cell of its face, in Te, Te at 1.0 Å, Te at 2.1 Å", "LaP ends, before relaxing and in one cell of its face, in LaP, LaP at 3.0 Å"], "other_endings": [], "bonding": "shortest distance across 2.44 Å (P–Te, the film's atom first); contacts within 1.17 times their covalent radii and 0.7 Å of both atoms' shortest: P–Te 1.9 per nm² at 2.44–2.63 Å, La–Te 5.6 per nm² at 3.20–3.71 Å", "structure": {"cell_A": [[0.0, 5.95, 0.0], [-17.866, 0.0, 0.0], [0.0, 0.0, 60.48]], "symbols": "Te Te Te Te Te Te Te Te Te Te Te Te Te Te Te Te Te Te Te Te Te Te Te Te Te Te Te Te Te Te Te Te Te Te Te Te Te Te Te Te Te Te Te Te Te Te Te Te Te Te Te Te Te Te Te Te Te Te Te Te Te Te Te Te Te Te Te Te Te Te Te Te La P La P La P La P La P La P La P La P La P La P La P La P La P La P La P La P La P La P La P La P La P La P La P La P La P La P La P La P La P La P La P La P La P La P La P La P La P La P La P La P La P La P La P La P La P La P La P La P", "substrate_atoms": 72, "positions_from_the_learned_potential_A": [[-10.65, 5.84, 7.54], [-12.33, 1.9, 8.45], [-10.58, 3.88, 9.56], [-12.83, 5.94, 11.46], [-10.12, 1.98, 12.47], [-12.81, 3.97, 13.5], [-10.57, 0.0, 15.31], [-12.35, 1.98, 16.34], [-10.57, 3.97, 17.37], [-12.81, 0.0, 19.18], [-10.12, 1.98, 20.21], [-12.81, 3.97, 21.23], [-10.57, 0.0, 23.05], [-12.35, 1.98, 24.08], [-10.58, 3.94, 25.09], [-12.92, 0.02, 26.71], [-10.53, 1.7, 27.82], [-13.34, 5.35, 29.77], [-6.18, 5.84, 7.54], [-7.86, 1.9, 8.45], [-6.12, 3.88, 9.56], [-8.36, 5.94, 11.46], [-5.65, 1.98, 12.47], [-8.34, 3.97, 13.5], [-6.11, 0.0, 15.31], [-7.88, 1.98, 16.34], [-6.11, 3.97, 17.37], [-8.34, 0.0, 19.18], [-5.65, 1.98, 20.21], [-8.34, 3.97, 21.23], [-6.11, 0.0, 23.05], [-7.88, 1.98, 24.08], [-6.12, 3.98, 25.12], [-8.42, 5.89, 27.11], [-5.86, 1.67, 28.24], [-9.1, 3.94, 29.15], [-1.72, 5.84, 7.54], [-3.4, 1.9, 8.45], [-1.65, 3.88, 9.56], [-3.89, 5.94, 11.46], [-1.18, 1.98, 12.47], [-3.87, 3.97, 13.5], [-1.64, 0.0, 15.31], [-3.42, 1.98, 16.34], [-1.64, 3.97, 17.37], [-3.87, 0.0, 19.18], [-1.18, 1.98, 20.21], [-3.87, 3.97, 21.23], [-1.64, 0.0, 23.05], [-3.42, 1.98, 24.08], [-1.73, 4.01, 25.16], [-3.9, 5.85, 27.17], [-1.33, 1.83, 28.1], [-4.07, 3.74, 29.39], [-15.12, 5.84, 7.54], [-16.8, 1.9, 8.45], [-15.05, 3.88, 9.56], [-17.29, 5.94, 11.46], [-14.58, 1.98, 12.47], [-17.27, 3.97, 13.5], [-15.04, 0.0, 15.31], [-16.82, 1.98, 16.34], [-15.04, 3.97, 17.37], [-17.27, 0.0, 19.18], [-14.58, 1.98, 20.21], [-17.27, 3.97, 21.23], [-15.04, 0.0, 23.05], [-16.82, 1.98, 24.08], [-14.98, 3.9, 25.29], [-17.45, 5.91, 26.95], [-14.37, 2.17, 27.75], [-17.17, 3.9, 28.91], [-1.51, 5.61, 52.89], [-1.51, 2.63, 52.94], [-1.51, 2.63, 49.93], [-1.52, 5.6, 49.96], [-1.51, 5.6, 46.94], [-1.51, 2.62, 46.94], [-1.51, 2.62, 43.89], [-1.51, 5.6, 43.89], [-1.51, 5.6, 40.85], [-1.51, 2.62, 40.85], [-1.51, 2.62, 37.8], [-1.51, 5.6, 37.8], [-1.51, 5.61, 34.77], [-1.51, 2.64, 34.75], [-1.48, 2.67, 31.58], [-1.54, 5.65, 31.85], [-7.46, 5.61, 52.89], [-7.47, 2.63, 52.94], [-7.47, 2.63, 49.93], [-7.47, 5.6, 49.96], [-7.47, 5.6, 46.94], [-7.47, 2.62, 46.94], [-7.47, 2.62, 43.89], [-7.47, 5.6, 43.89], [-7.47, 5.6, 40.85], [-7.47, 2.62, 40.85], [-7.47, 2.62, 37.8], [-7.47, 5.6, 37.8], [-7.49, 5.62, 34.79], [-7.46, 2.65, 34.76], [-7.45, 2.66, 31.73], [-7.48, 5.66, 31.88], [-4.49, 2.63, 52.89], [-4.49, 5.61, 52.94], [-4.49, 5.6, 49.93], [-4.49, 2.63, 49.96], [-4.49, 2.62, 46.94], [-4.49, 5.6, 46.94], [-4.49, 5.6, 43.89], [-4.49, 2.62, 43.89], [-4.49, 2.62, 40.85], [-4.49, 5.6, 40.85], [-4.49, 5.6, 37.8], [-4.49, 2.62, 37.8], [-4.47, 2.66, 34.82], [-4.5, 5.63, 34.81], [-4.51, 5.7, 31.84], [-4.45, 2.67, 31.92], [-13.42, 5.61, 52.89], [-13.42, 2.63, 52.94], [-13.42, 2.63, 49.93], [-13.43, 5.6, 49.96], [-13.43, 5.6, 46.94], [-13.43, 2.62, 46.94], [-13.43, 2.62, 43.89], [-13.43, 5.6, 43.89], [-13.43, 5.6, 40.85], [-13.43, 2.62, 40.85], [-13.43, 2.62, 37.8], [-13.43, 5.6, 37.8], [-13.42, 5.58, 34.92], [-13.43, 2.61, 34.77], [-13.42, 2.57, 31.7], [-13.45, 5.53, 32.22], [-10.44, 2.63, 52.89], [-10.44, 5.61, 52.94], [-10.44, 5.6, 49.93], [-10.45, 2.63, 49.96], [-10.45, 2.62, 46.94], [-10.45, 5.6, 46.94], [-10.45, 5.6, 43.89], [-10.45, 2.62, 43.89], [-10.45, 2.62, 40.85], [-10.45, 5.6, 40.85], [-10.45, 5.6, 37.8], [-10.45, 2.62, 37.8], [-10.45, 2.63, 34.77], [-10.45, 5.6, 34.77], [-10.46, 5.6, 31.7], [-10.45, 2.62, 31.83], [-16.4, 2.63, 52.89], [-16.4, 5.61, 52.94], [-16.4, 5.6, 49.93], [-16.4, 2.63, 49.96], [-16.4, 2.62, 46.94], [-16.4, 5.6, 46.94], [-16.4, 5.6, 43.89], [-16.4, 2.62, 43.89], [-16.4, 2.62, 40.85], [-16.4, 5.6, 40.85], [-16.4, 5.6, 37.8], [-16.4, 2.62, 37.8], [-16.41, 2.61, 34.77], [-16.42, 5.58, 34.77], [-16.43, 5.57, 31.72], [-16.35, 2.56, 31.82]], "relaxed_positions_A": [[-10.65, 5.84, 7.54], [-12.33, 1.9, 8.45], [-10.58, 3.88, 9.56], [-12.83, 5.94, 11.46], [-10.12, 1.98, 12.47], [-12.81, 3.97, 13.5], [-10.57, 0.0, 15.31], [-12.35, 1.98, 16.34], [-10.57, 3.97, 17.37], [-12.81, 0.0, 19.18], [-10.12, 1.98, 20.21], [-12.81, 3.97, 21.23], [-10.57, 0.0, 23.05], [-12.35, 1.98, 24.08], [-10.56, 3.95, 25.12], [-12.91, 0.14, 26.61], [-10.46, 1.69, 27.82], [-13.45, 5.31, 29.79], [-6.18, 5.84, 7.54], [-7.86, 1.9, 8.45], [-6.12, 3.88, 9.56], [-8.36, 5.94, 11.46], [-5.65, 1.98, 12.47], [-8.34, 3.97, 13.5], [-6.11, 0.0, 15.31], [-7.88, 1.98, 16.34], [-6.11, 3.97, 17.37], [-8.34, 0.0, 19.18], [-5.65, 1.98, 20.21], [-8.34, 3.97, 21.23], [-6.11, 0.0, 23.05], [-7.88, 1.98, 24.08], [-6.1, 3.98, 25.12], [-8.39, 5.83, 27.08], [-5.86, 1.57, 28.22], [-9.1, 3.9, 29.2], [-1.72, 5.84, 7.54], [-3.4, 1.9, 8.45], [-1.65, 3.88, 9.56], [-3.89, 5.94, 11.46], [-1.18, 1.98, 12.47], [-3.87, 3.97, 13.5], [-1.64, 0.0, 15.31], [-3.42, 1.98, 16.34], [-1.64, 3.97, 17.37], [-3.87, 0.0, 19.18], [-1.18, 1.98, 20.21], [-3.87, 3.97, 21.23], [-1.64, 0.0, 23.05], [-3.42, 1.98, 24.08], [-1.71, 4.0, 25.16], [-3.89, 5.78, 27.12], [-1.41, 1.71, 28.08], [-4.1, 3.56, 29.5], [-15.12, 5.84, 7.54], [-16.8, 1.9, 8.45], [-15.05, 3.88, 9.56], [-17.29, 5.94, 11.46], [-14.58, 1.98, 12.47], [-17.27, 3.97, 13.5], [-15.04, 0.0, 15.31], [-16.82, 1.98, 16.34], [-15.04, 3.97, 17.37], [-17.27, 0.0, 19.18], [-14.58, 1.98, 20.21], [-17.27, 3.97, 21.23], [-15.04, 0.0, 23.05], [-16.82, 1.98, 24.08], [-15.01, 3.89, 25.24], [-17.45, 5.85, 27.0], [-14.36, 2.2, 27.72], [-17.23, 3.79, 28.96], [-1.49, 5.64, 52.95], [-1.49, 2.66, 53.01], [-1.49, 2.66, 50.0], [-1.5, 5.63, 50.03], [-1.5, 5.63, 47.0], [-1.5, 2.65, 47.0], [-1.5, 2.65, 43.96], [-1.5, 5.63, 43.96], [-1.5, 5.63, 40.91], [-1.5, 2.65, 40.91], [-1.5, 2.65, 37.87], [-1.5, 5.63, 37.87], [-1.49, 5.63, 34.8], [-1.49, 2.66, 34.8], [-1.47, 2.67, 31.66], [-1.54, 5.65, 31.88], [-7.45, 5.64, 52.95], [-7.45, 2.66, 53.01], [-7.45, 2.66, 50.0], [-7.45, 5.63, 50.03], [-7.45, 5.63, 47.0], [-7.45, 2.65, 47.0], [-7.45, 2.65, 43.96], [-7.45, 5.63, 43.96], [-7.45, 5.63, 40.91], [-7.45, 2.65, 40.91], [-7.45, 2.65, 37.87], [-7.45, 5.63, 37.87], [-7.47, 5.63, 34.82], [-7.45, 2.66, 34.8], [-7.43, 2.66, 31.77], [-7.47, 5.66, 31.88], [-4.47, 2.66, 52.95], [-4.47, 5.64, 53.01], [-4.47, 5.63, 50.0], [-4.48, 2.66, 50.03], [-4.47, 2.65, 47.0], [-4.47, 5.63, 47.0], [-4.47, 5.63, 43.96], [-4.47, 2.65, 43.96], [-4.47, 2.65, 40.91], [-4.47, 5.63, 40.91], [-4.47, 5.63, 37.87], [-4.47, 2.65, 37.87], [-4.46, 2.68, 34.87], [-4.49, 5.65, 34.83], [-4.49, 5.71, 31.84], [-4.43, 2.69, 31.95], [-13.4, 5.64, 52.95], [-13.4, 2.66, 53.01], [-13.4, 2.66, 50.0], [-13.41, 5.63, 50.03], [-13.41, 5.63, 47.0], [-13.41, 2.65, 47.0], [-13.41, 2.65, 43.96], [-13.41, 5.63, 43.96], [-13.41, 5.63, 40.91], [-13.41, 2.65, 40.91], [-13.41, 2.65, 37.87], [-13.41, 5.63, 37.87], [-13.41, 5.61, 34.95], [-13.4, 2.63, 34.82], [-13.41, 2.59, 31.76], [-13.42, 5.57, 32.22], [-10.43, 2.66, 52.95], [-10.43, 5.64, 53.01], [-10.43, 5.63, 50.0], [-10.43, 2.66, 50.03], [-10.43, 2.65, 47.0], [-10.43, 5.63, 47.0], [-10.43, 5.63, 43.96], [-10.43, 2.65, 43.96], [-10.43, 2.65, 40.91], [-10.43, 5.63, 40.91], [-10.43, 5.63, 37.87], [-10.43, 2.65, 37.87], [-10.43, 2.66, 34.81], [-10.43, 5.63, 34.81], [-10.44, 5.62, 31.72], [-10.42, 2.64, 31.81], [-16.38, 2.66, 52.95], [-16.38, 5.64, 53.01], [-16.38, 5.63, 50.0], [-16.39, 2.66, 50.03], [-16.39, 2.65, 47.0], [-16.39, 5.63, 47.0], [-16.39, 5.63, 43.96], [-16.39, 2.65, 43.96], [-16.39, 2.65, 40.91], [-16.39, 5.63, 40.91], [-16.39, 5.63, 37.87], [-16.39, 2.65, 37.87], [-16.39, 2.64, 34.81], [-16.4, 5.6, 34.81], [-16.42, 5.57, 31.74], [-16.35, 2.56, 31.83]], "largest_force_eV_per_A": 0.038}, "notes_on_the_results": {"warnings": ["r²SCAN all but closes LaP's gap, so its edges are less sure.", "The joined cell has next to no gap in r²SCAN, so the offsets depend on how the states there are filled.", "The joined cell has rearranged, moving an atom of Te in Te by 1.7 Å, and another search could end elsewhere."]}, "run_times": ["structure search with the learned potential PET-MAD and D3 (168 atoms): 212 s on 16 vCPUs (AMD EPYC).", "r²SCAN+rVV10 potentials and edges of a bulk crystal in our DFT code, 2 runs (2 to 3 atoms): 4 to 5 s each on 16 vCPUs (AMD EPYC).", "HSE06 band edges of a bulk crystal in our DFT code, 2 runs (2 to 3 atoms): 6 to 7 s each on 16 vCPUs (AMD EPYC).", "r²SCAN+rVV10 relaxation of a slab in our DFT code, 3 runs (72 to 168 atoms): 260 to 1,601 s each on 16 vCPUs (AMD EPYC, Intel Xeon).", "r²SCAN+rVV10 single point of a slab in our DFT code, 3 runs (72 to 168 atoms): 142 to 1,265 s each on 16 vCPUs (Intel Xeon)."]}